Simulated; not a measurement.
{"formula": "Cu3GaCr8Se16", "space_group": "R3m", "property": "orbital make-up of the electronic states", "method": {"name": "r²SCAN, with Löwdin's projections of the states", "program": "our DFT code", "known_error": "In our tests on 61 crystals, our DFT code and VASP agreed within 0.05 eV on a centre and 1 point on a share nine times in ten, but another choice of orbitals often changes a share by 10 to 60% of itself, and typically moves a centre by 0.1 eV, or by 0.3 for an early metal's d and 0.7 for a metal's p."}, "notes": ["Our DFT code projects the states on free atoms' orbitals, made orthogonal by Löwdin's method, and our own script averages over energy, so counts and shares are approximate.", "A shell's centre is the mean energy of the middle 80% of its filled states, over all its element's atoms, and its marks are the means around their 10% and 90% points. Its count includes its share of the bonds, so a formally empty shell has one too.", "Energies are from the Fermi level, and states are counted down to −12 eV, or −17 for Ga 4s, Ga 4p, Cr 3d and Se 4p. A shell may have gaps between its marks, so its centre is a mean and needn't be a level. Weight in a distant band can pull a mark far out, and the centre too.", "Densities of states are of both spins, and are converged to about 5%, except beside narrow peaks and in dips. Those at the Fermi level are averaged over about 0.1 eV, so beside a steep edge they take in its tail.", "The rest of the states lies in shells that aren't named, such as most elements' outer s, or in no orbital, as between the atoms. Most metals' empty p shells aren't projected on, so their neighbours' counts and shares take in part of that weight.", "These states are calculated without spin–orbit coupling, which would split Se 4p.", "The remaining notes are on the crystal's structure and ground state.", "Without a U, r²SCAN can turn an insulating sulfide or selenide with moments into a metal, as r²SCAN did GaV₄S₈ in our tests, though most such metals had no gap in HSE06 either.", "r²SCAN can give a metal moments that are too large, or that the real one lacks, and can choose the wrong order."], "structure": {"cell": {"a": 7.384, "c": 36.103}, "sites": [["Cu", "3a", 0, 0, 0], ["Cu", "3a", 0, 0, 0.1251], ["Cu", "3a", 0, 0, 0.5003], ["Ga", "3a", 0, 0, 0.625], ["Cr", "3a", 0, 0, 0.3151], ["Cr", "3a", 0, 0, 0.8116], ["Cr", "9b", 0.1632, 0.8368, 0.8944], ["Cr", "9b", 0.1645, 0.8355, 0.3967], ["Se", "3a", 0, 0, 0.1914], ["Se", "3a", 0, 0, 0.4344], ["Se", "3a", 0, 0, 0.6922], ["Se", "3a", 0, 0, 0.9334], ["Se", "9b", 0.1545, 0.8455, 0.2693], ["Se", "9b", 0.1574, 0.8426, 0.7695], ["Se", "9b", 0.1761, 0.8239, 0.0227], ["Se", "9b", 0.1768, 0.8232, 0.5213]], "relaxed_in": "r²SCAN", "starting_structure": "a guess, made by putting other elements into another crystal's structure, and relaxing or resizing it with learned potentials"}, "values": {"filled_shells": {"Cu 3d": {"electrons_per_atom": 9.7, "centre_eV": -2.1, "lower_mark_eV": -3.6, "upper_mark_eV": -0.9}, "Ga 4s": {"electrons_per_atom": 1.1, "centre_eV": -7.98, "lower_mark_eV": -14.1, "upper_mark_eV": -4.0}, "Ga 4p": {"electrons_per_atom": 1.7, "centre_eV": null, "lower_mark_eV": null, "upper_mark_eV": -2.0}, "Cr 3d": {"electrons_per_atom": 4.7, "centre_eV": -2.21, "lower_mark_eV": -4.8, "upper_mark_eV": -1.0}, "Se 4p": {"electrons_per_atom": 4.6, "centre_eV": -3.13, "lower_mark_eV": -5.1, "upper_mark_eV": -1.0}}, "states_at_the_fermi_level_per_eV_per_atom": 0.31, "mean_states_per_eV_per_atom_in_ranges_from_the_fermi_level": {"−1.5 to 0 eV": 0.83, "−0.3 to 0 eV": 0.35, "0 to 0.3 eV": 0.21, "0 to 1.5 eV": 0.15}, "shares_at_the_fermi_level_percent": {"Se 4p": 64, "Cr 3d": 18, "Cu 3d": 15, "the rest": 4}, "states_at_the_fermi_level_per_eV_per_atom_of_its_element": {"Cu 3d": 0.42, "Ga 4s": 0.005, "Ga 4p": 0.019, "Cr 3d": 0.19, "Se 4p": 0.35}}, "ground_state": {"method": "r²SCAN", "program": "our DFT code", "energy_above_hull_meV_per_atom": 2, "magnetic_order": "ferromagnetic"}, "notes_on_the_results": {"notes": ["Part of Ga 4p lies far down, among the s bands, which pull its lower mark down to −13.6 eV, and can pull its centre too, which comes out at −6.54 eV, so neither is given as a value.", "Within 1.5 eV of the Fermi level the density of states, per eV and atom and averaged over about 0.1 eV, is highest (1.85) at −1.40 eV. It stays above half of that from −2.53 to −1.12 eV, which reaches beyond those 1.5 eV. Within 1.5 eV of the Fermi level it is lowest (0.004) at +0.55 eV."]}, "run_times": {"this_property": ["Our DFT code, r²SCAN single point with density of states (28 atoms, 6×6×6 k-mesh, 11×11×11 k-mesh for the density of states, spin-polarised): 12 min on 16 vCPUs (AMD EPYC)."]}}